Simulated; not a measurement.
{"material": "P4/nmm LaSF(001) on F-43m AlAs(100)", "family": "junctions of semiconductors and insulators", "design": {"substrate": "AlAs", "film": "LaSF", "fit": 1}, "method": "One abrupt interface between two stoichiometric slabs in vacuum, at 0 K, with the film strained to the substrate. Indices are on the axes of each space group's standard setting. Each crystal was relaxed beforehand in r²SCAN+rVV10 in VASP. The learned potential PET-MAD ranked its faces and endings, and with D3 chose the arrangement, and but for magnetic metals and some other magnets set the film's thinning and inner displacements and each slab's far face, which DFT holds as they are. r²SCAN+rVV10 in our DFT code (PAW, 480 eV, dipole correction) relaxed up to 6 Å on each side of the interface, and the same atoms of each slab alone, for up to three pairs of endings. The values are those of the pair with the highest work of separation less the cost of its two cuts, which is the potential's less what the bare slabs gain in DFT. Band edges are those of the unstrained bulk crystals in HSE06, plus any spin–orbit shift from r²SCAN in VASP, lined up by the atoms' potentials in each slab's middle, and followed to the interface along any field there.", "check_against_measurements": {"summary": "The valence offsets were compared with published measurements on 103 pairs, whatever face was measured, and the conduction offsets on 40, many of them derived from measured gaps. They were 0.91 and 0.93 eV off (root mean square). Half of the valence offsets were within 0.38 eV, but 19 missed by over 1 eV, and the worst by 3.9 eV. Sorted afterwards, those with a face that is said to be made neutral by a partly filled plane, or with a warning of a field, did no better than predicting no change, and those with a gap of over 6 eV were about 1.2 eV off. The work and the dipole are unchecked. About a fifth of the library was added after this comparison: most of its magnets, ordered alloys and semimetals, every crystal of over 24 atoms, and those with Pr, Nd or a noble gas.", "properties": {"valence offset": {"bar": "missed, with a mean error in a change of 0.92 eV, against a bar of 0.35 and 1.76 for predicting no change", "least_change_taken_as_resolved": "0.95 eV"}, "conduction offset": {"bar": "missed, with a mean error in a change of 0.70 eV, against a bar of 0.35 and 1.42 for predicting no change", "least_change_taken_as_resolved": "0.95 eV"}}}, "known_limit": "Our DFT code often warns that a k-mesh, which is shifted off Γ, lacks the crystal's symmetry. For 107 bulk crystals with that warning, the HSE06 gaps were within 0.1 eV of VASP's. Its effect on the slabs is untested.", "warnings": ["Nothing tests how far the two crystals would react in time, or whether this interface could be grown. Other faces, endings or oxygen contents can give very different values."], "caution": "Some of these results are doubtful; see the notes after them.", "substrate": {"formula": "AlAs", "space_group": "F-43m", "lattice_lengths_A": [5.667, 5.667, 5.667], "face": "(100)", "cells_in_the_ending": 2, "outer_planes_before_relaxing": "Al, As₂ at 1.4 Å, Al₂ at 2.8 Å", "on_the_relaxed_bare_face": "each element's outermost atom lies at a depth of 0.0 Å for As and 0.1 Å for Al", "hse06_gap_eV": 1.98, "r2scan_rvv10_gap_without_spin_orbit_coupling_eV": 1.76, "spin_orbit_coupling_included": true, "bare_ionisation_energy_eV": 5.73, "bare_electron_affinity_eV": 3.75}, "film": {"formula": "LaSF", "space_group": "P4/nmm", "lattice_lengths_A": [4.039, 4.039, 6.932], "face": "(001)", "cells_in_the_ending": 1, "outer_planes_before_relaxing": "S, La at 0.8 Å, F₂ at 2.4 Å", "on_the_relaxed_bare_face": "each element's outermost atom lies at a depth of 0.0 Å for S, 0.9 Å for La and 2.5 Å for F", "note": "The lattice lengths are the unstrained crystal's, and the bare levels the strained film's.", "hse06_gap_eV": 2.35, "r2scan_rvv10_gap_without_spin_orbit_coupling_eV": 1.82, "spin_orbit_coupling_included": true, "bare_ionisation_energy_eV": 7.03, "bare_electron_affinity_eV": 4.67}, "fit": "2 cells of LaSF(001) on 2 of AlAs(100), with [1-10] along [001], in 32.1 Å² and 64 atoms; the film is strained by −0.8% and −0.8% in the plane and +0.9% along its normal", "values": {"valence_offset_eV": -2.26, "conduction_offset_eV": -1.89, "work_of_separation_J_per_m2": 1.15, "shortest_distance_across_A": 2.51, "interface_dipole_eV": -0.96, "alignment": "staggered (type II), with the lower conduction edge in LaSF and the higher valence edge in AlAs"}, "standard_errors": {"valence_offset_eV": 0.2, "conduction_offset_eV": 0.2, "interface_dipole_eV": 0.2}, "definitions": {"valence_offset_eV": "The film's valence edge less the substrate's.", "conduction_offset_eV": "The film's conduction edge less the substrate's.", "work_of_separation_J_per_m2": "The energy to part the interface into two relaxed slabs, with the film still strained.", "shortest_distance_across_A": "The shortest distance between an atom of the substrate and one of the film.", "interface_dipole_eV": "How far joining raises the film's levels against the substrate's, from where a common vacuum level puts them.", "standard_errors": "Rough allowances for tied endings, a field in a slab, charge in r²SCAN's bands or a semimetal's gap on the k-mesh. They aren't statistical, and leave out the method's own error."}, "search": ["the learned potential PET-MAD, with D3's dispersion, relaxed 32 placings of 2 pairs of endings, and has a work of separation of 1.21 J/m² for this one", "AlAs(100) is made neutral by a partly filled outer plane, and ends, before relaxing and in 2 cells of its face, in Al, As₂ at 1.4 Å, Al₂ at 2.8 Å", "LaSF ends, before relaxing and in one cell of its face, in S, La at 0.8 Å, F₂ at 2.4 Å"], "other_endings": ["in the same DFT with AlAs ending in As, Al₂ at 1.4 Å, As₂ at 2.8 Å, which ranks 1.18 J/m² behind: valence offset +0.02 eV, conduction offset +0.39 eV, dipole +0.38 eV and work of separation 0.29 J/m², with a bare ionisation energy of 6.66 eV for AlAs and La–As nearest across (its joined cell's furthest atom, of As, moved 0.74 Å; less sure, for states deep in a bare slab's gap)"], "bonding": "shortest distance across 2.51 Å (S–Al, the film's atom first); contacts within 1.17 times their covalent radii and 0.7 Å of both atoms' shortest: S–Al 6.2 per nm² at 2.51 Å, La–As 6.2 per nm² at 3.21–3.22 Å", "structure": {"cell_A": [[4.007, 4.007, 0.0], [-4.007, 4.007, 0.0], [0.0, 0.0, 51.84]], "symbols": "Al As As Al Al As As Al Al As As Al Al As As Al Al As As Al Al As As Al Al As As Al S La F F La S S La F F La S S La F F La S S La F F La S S La F F La S S La F F La S", "substrate_atoms": 28, "positions_from_the_learned_potential_A": [[-2.0, 6.01, 6.85], [-2.0, 3.73, 6.67], [2.0, 4.29, 6.68], [0.0, 8.01, 8.15], [-0.0, 4.0, 8.15], [-0.02, 6.01, 9.6], [0.01, 2.0, 9.6], [-2.0, 6.01, 11.01], [2.0, 6.01, 11.01], [-2.0, 4.01, 12.43], [2.0, 4.01, 12.43], [-0.0, 0.0, 13.84], [0.0, 4.01, 13.84], [-0.0, 6.01, 15.26], [0.0, 2.0, 15.26], [-2.0, 6.01, 16.68], [-2.0, 2.0, 16.68], [-2.0, 4.01, 18.09], [2.0, 4.01, 18.09], [-0.0, 0.0, 19.53], [-0.0, 4.01, 19.51], [0.0, 6.0, 20.91], [0.0, 2.02, 20.91], [2.01, 2.01, 22.35], [-2.0, 2.01, 22.36], [-2.27, 4.01, 23.76], [2.26, 4.01, 23.76], [-0.0, 4.01, 24.39], [2.0, 4.02, 45.17], [-0.0, 2.01, 44.25], [-2.0, 2.01, 42.63], [0.0, 0.0, 42.63], [2.0, 4.01, 41.01], [-0.0, 2.01, 40.17], [2.0, 4.01, 38.06], [-0.0, 2.01, 37.22], [-2.0, 2.01, 35.62], [-0.0, 0.01, 35.62], [2.0, 4.01, 34.02], [-0.0, 2.01, 33.18], [2.0, 4.01, 31.07], [0.0, 2.02, 30.26], [-2.0, 2.01, 28.6], [0.0, 0.0, 28.57], [2.04, 4.01, 27.02], [-0.0, 2.19, 26.09], [-2.01, 4.02, 45.17], [-0.0, 6.02, 44.25], [2.01, 2.01, 42.63], [0.0, 4.01, 42.63], [-2.01, 4.01, 41.01], [-0.0, 6.02, 40.17], [-2.0, 4.01, 38.06], [-0.0, 6.02, 37.22], [2.0, 2.01, 35.62], [-0.0, 4.01, 35.62], [-2.0, 4.01, 34.02], [-0.0, 6.02, 33.18], [-2.0, 4.01, 31.07], [0.0, 6.0, 30.26], [2.0, 2.0, 28.59], [0.0, 4.01, 28.64], [-2.05, 4.01, 27.01], [-0.0, 5.83, 26.09]], "relaxed_positions_A": [[-2.0, 6.01, 6.85], [-2.0, 3.73, 6.67], [2.0, 4.29, 6.68], [0.0, 8.01, 8.15], [-0.0, 4.0, 8.15], [-0.02, 6.01, 9.6], [0.01, 2.0, 9.6], [-2.0, 6.01, 11.01], [2.0, 6.01, 11.01], [-2.0, 4.01, 12.43], [2.0, 4.01, 12.43], [0.0, 0.0, 13.84], [0.0, 4.01, 13.84], [0.0, 6.01, 15.26], [0.0, 2.0, 15.26], [-2.0, 6.01, 16.68], [-2.0, 2.0, 16.68], [-2.0, 4.01, 18.09], [2.0, 4.01, 18.09], [-0.0, 0.0, 19.52], [0.0, 4.01, 19.5], [-0.0, 6.0, 20.93], [-0.0, 2.02, 20.93], [2.0, 2.0, 22.36], [-2.0, 2.0, 22.36], [-2.27, 4.01, 23.79], [2.27, 4.01, 23.79], [-0.0, 4.01, 24.36], [2.0, 4.01, 45.14], [-0.0, 2.0, 44.23], [-2.0, 2.0, 42.6], [0.0, -0.0, 42.6], [2.0, 4.01, 40.98], [-0.0, 2.01, 40.15], [2.0, 4.01, 38.04], [-0.0, 2.01, 37.2], [-2.0, 2.01, 35.6], [-0.0, 0.0, 35.59], [2.0, 4.01, 33.99], [-0.0, 2.01, 33.15], [2.0, 4.01, 31.04], [-0.0, 2.02, 30.21], [-2.0, 2.01, 28.59], [-0.0, 0.0, 28.55], [2.04, 4.01, 26.99], [-0.0, 2.18, 26.09], [-2.01, 4.01, 45.14], [-0.0, 6.01, 44.23], [2.01, 2.0, 42.6], [0.0, 4.01, 42.6], [-2.01, 4.01, 40.98], [-0.0, 6.01, 40.15], [-2.0, 4.01, 38.04], [-0.0, 6.01, 37.2], [2.0, 2.01, 35.6], [-0.0, 4.01, 35.59], [-2.0, 4.01, 33.99], [-0.0, 6.01, 33.15], [-2.0, 4.01, 31.04], [-0.0, 6.0, 30.21], [2.0, 2.01, 28.59], [0.0, 4.01, 28.65], [-2.05, 4.01, 26.99], [-0.0, 5.83, 26.09]], "largest_force_eV_per_A": 0.014}, "notes_on_the_results": {"warnings": ["AlAs's bare levels, and so the dipole, are those of its partly filled plane, and may be far from a real surface's. So may the line-up, where the crystals hardly bond.", "In r²SCAN's narrower gaps the two crystals' bands overlap, so charge that passes between them may make the offsets too small.", "Alone, the slab of AlAs has rearranged, moving an atom of Al by 1.4 Å, much as in the joined cell. Its bare levels are that slab's, and the work is measured against it."]}, "run_times": ["structure search with the learned potential PET-MAD and D3 (64 atoms): 142 s on 16 vCPUs (AMD EPYC).", "r²SCAN+rVV10 potentials and edges of a bulk crystal in our DFT code, 2 runs (2 to 6 atoms): 4 to 9 s each on 16 vCPUs (AMD EPYC, Intel Xeon).", "HSE06 band edges of a bulk crystal in our DFT code, 2 runs (2 to 6 atoms): 6 to 19 s each on 16 vCPUs (AMD EPYC, Intel Xeon).", "r²SCAN+rVV10 relaxation of a slab in our DFT code, 5 runs (28 to 64 atoms): 33 to 500 s each on 16 vCPUs (AMD EPYC, Intel Xeon).", "r²SCAN+rVV10 single point of a slab in our DFT code, 5 runs (28 to 64 atoms): 24 to 92 s each on 16 vCPUs (Intel Xeon)."]}